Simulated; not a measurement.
{"material": "P-3m1 PtTe₂(0001) on R-3m UO₂F₂(0001)", "family": "metals on semiconductors and insulators", "design": {"substrate": "UO2F2", "film": "PtTe2", "fit": 1}, "method": "One abrupt interface between two stoichiometric slabs in vacuum, at 0 K, with the film strained to the substrate. Indices are on the axes of each space group's standard setting. Each crystal was relaxed beforehand in r²SCAN+rVV10 in VASP. The learned potential PET-MAD ranked its faces and endings, and with D3 chose the arrangement, and but for magnetic metals and some other magnets set the film's thinning and inner displacements and each slab's far face, which DFT holds as they are. r²SCAN+rVV10 in our DFT code (PAW, 480 eV, dipole correction) relaxed up to 6 Å on each side of the interface, and the same atoms of each slab alone, for up to three pairs of endings. The values are those of the pair with the highest work of separation less the cost of its two cuts, which is the potential's less what the bare slabs gain in DFT. Band edges are those of the unstrained bulk crystals in HSE06, plus any spin–orbit shift from r²SCAN in VASP, lined up by the atoms' potentials in each slab's middle, and followed to the interface along any field there.", "check_against_measurements": {"summary": "The barriers were compared with published measurements on 249 pairs, whatever face was measured and with a pair's two barriers related by its measured gap, and were 0.45 eV off for electrons and 0.53 for holes (root mean square), with the largest misses on wide gaps. Their differences between two substrates under one metal beat predicting none, though for electrons only narrowly without the gaps of over 5 eV, but those between two metals on one substrate didn't: they were 0.44 eV off against 0.38, though 70% of those measured at 0.2 eV or more had the right sign. The works were compared with those of 62 pairs, mostly from liquid drops on ceramics or glass and then raised by 28% (the median by which the solid metals' calculated surface energies exceed their liquids' measured surface tensions), and were 0.76 J/m² too high on average, most of all on nitrides, SiC and diamond, and their differences were worse than predicting none (1.04 against 0.54 J/m²). The dipole is unchecked. Where two metals' barriers were calculated to differ by 0.65 eV or more, the measured difference was typically a third of that, so a ranking of metals is the calculation's, and may not hold in real contacts. The 25 electron barriers that were calculated at 0.6 eV or less, with 1.5 eV or more for holes, were 0.5 eV too low on average. About a fifth of the library was added after this comparison: most of its magnets, ordered alloys and semimetals, every crystal of over 24 atoms, and those with Pr, Nd or a noble gas. Eleven electron barriers with those metals, seven of them Cr's, were then 0.77 eV off, or 0.43 without Cr on BN, which was 2.2 eV too low. Three more were stopped unfinished.", "properties": {"electron barrier": {"bar": "missed, with an error in a change of substrate of 0.63 eV, against a bar of 0.40 and 1.31 for predicting no change", "least_change_taken_as_resolved": "0.65 eV"}, "hole barrier": {"bar": "missed, with an error in a change of substrate of 0.80 eV, against a bar of 0.40 and 1.71 for predicting no change", "least_change_taken_as_resolved": "0.8 eV"}}, "failed": {"a barrier's change between two metals on one substrate": "an error of 0.44 eV, against a bar of 0.40 and 0.38 for predicting no change", "work of separation": "an error in a change of 1.04 J/m², against a bar of 0.45 and 0.54 for predicting no change"}}, "known_limit": "Against measurements of liquid metals on crystals with a gap, this method's works of separation did worse than predicting no change. They are those of ideal, clean faces, and can be many times the measured ones, above all on diamond, SiC and nitrides.", "warnings": ["Nothing tests how far the two crystals would react in time, or whether this interface could be grown. Other faces, endings or oxygen contents can give very different values."], "substrate": {"formula": "UO2F2", "space_group": "R-3m", "lattice_lengths_A": [4.2, 4.2, 14.822], "face": "(0001)", "cells_in_the_ending": 1, "outer_planes_before_relaxing": "O, UF₂ at 1.8 Å", "on_the_relaxed_bare_face": "each element's outermost atom lies at a depth of 0.0 Å for O, 1.7 Å for F and 1.7 Å for U", "hse06_gap_eV": 4.31, "r2scan_rvv10_gap_without_spin_orbit_coupling_eV": 2.63, "spin_orbit_coupling_included": true, "bare_ionisation_energy_eV": 9.97, "bare_electron_affinity_eV": 5.66}, "film": {"formula": "PtTe2", "space_group": "P-3m1", "lattice_lengths_A": [4.042, 4.042, 5.304], "face": "(0001)", "cells_in_the_ending": 1, "outer_planes_before_relaxing": "Te, Pt at 1.4 Å, Te at 2.7 Å", "on_the_relaxed_bare_face": "each element's outermost atom lies at a depth of 0.0 Å for Te and 1.3 Å for Pt", "note": "The lattice lengths are the unstrained crystal's, and the bare levels the strained film's.", "bare_work_function_eV": 4.57}, "fit": "1 cell of PtTe₂(0001) on 1 of UO₂F₂(0001), with [1-210] along [1-210], in 15.3 Å² and 29 atoms; the film is strained by +3.9% and +3.9% in the plane and −5.6% along its normal", "values": {"electron_barrier_eV": 0.88, "hole_barrier_eV": 3.42, "work_of_separation_J_per_m2": 0.4, "shortest_distance_across_A": 3.25, "interface_dipole_eV": -1.98}, "standard_errors": {}, "definitions": {"electron_barrier_eV": "The substrate's conduction edge less the Fermi level.", "hole_barrier_eV": "The Fermi level less the substrate's valence edge.", "work_of_separation_J_per_m2": "The energy to part the interface into two relaxed slabs, with the film still strained.", "shortest_distance_across_A": "The shortest distance between an atom of the substrate and one of the film.", "interface_dipole_eV": "How far joining raises the film's levels against the substrate's, from where a common vacuum level puts them."}, "search": ["the learned potential PET-MAD, with D3's dispersion, relaxed 32 placings, and has a work of separation of 0.38 J/m² for this one", "UO₂F₂ ends, before relaxing and in one cell of its face, in O, UF₂ at 1.8 Å", "PtTe₂ ends, before relaxing and in one cell of its face, in Te, Pt at 1.4 Å, Te at 2.7 Å"], "other_endings": [], "bonding": "shortest distance across 3.25 Å (Te–O, the film's atom first); contacts within 1.17 times their covalent radii and 0.7 Å of both atoms' shortest: none", "structure": {"cell_A": [[4.2, 0.0, 0.0], [-2.1, 3.638, 0.0], [0.0, 0.0, 48.0]], "symbols": "O F U F O O F U F O O F U F O O F U F O Te Pt Te Te Pt Te Te Pt Te", "substrate_atoms": 20, "positions_from_the_learned_potential_A": [[-2.09, 3.62, 7.26], [0.0, 2.41, 9.01], [2.1, 3.63, 9.02], [2.1, 1.2, 9.05], [-2.09, 3.63, 10.77], [-0.0, 2.42, 12.26], [2.1, 1.21, 13.99], [-0.0, 2.42, 14.02], [4.2, 0.0, 14.05], [0.0, 2.42, 15.79], [2.1, 1.21, 17.2], [4.2, 0.0, 18.93], [2.1, 1.21, 18.96], [-0.0, 2.42, 18.99], [2.1, 1.22, 20.72], [0.0, 0.01, 22.25], [-0.0, 2.44, 24.07], [-0.0, 0.02, 24.0], [2.1, 1.22, 24.03], [-0.0, 0.02, 25.78], [0.01, 0.05, 40.74], [2.11, 1.26, 39.44], [0.01, 2.47, 38.16], [0.01, 0.06, 35.64], [2.11, 1.27, 34.36], [0.01, 2.48, 33.08], [0.0, 0.06, 30.56], [2.1, 1.27, 29.29], [0.0, 2.48, 28.03]], "relaxed_positions_A": [[-2.09, 3.62, 7.26], [0.0, 2.41, 9.01], [2.1, 3.63, 9.02], [2.1, 1.2, 9.05], [-2.09, 3.63, 10.77], [0.0, 2.42, 12.26], [2.1, 1.21, 13.99], [0.0, 2.42, 14.02], [4.2, 0.0, 14.05], [0.0, 2.42, 15.79], [2.1, 1.21, 17.2], [4.2, 0.0, 18.93], [2.1, 1.21, 18.96], [0.0, 2.42, 18.99], [2.1, 1.22, 20.71], [0.0, 0.01, 22.27], [0.0, 2.44, 24.04], [0.0, 0.02, 24.02], [2.1, 1.23, 24.06], [0.0, 0.02, 25.8], [-0.02, 0.05, 40.67], [2.08, 1.26, 39.38], [-0.03, 2.48, 38.09], [-0.02, 0.06, 35.57], [2.08, 1.27, 34.29], [-0.02, 2.48, 33.01], [0.01, 0.04, 30.54], [2.11, 1.25, 29.27], [0.01, 2.46, 27.98]], "largest_force_eV_per_A": 0.009}, "run_times": ["structure search with the learned potential PET-MAD and D3 (29 atoms): 63 s on 16 vCPUs (Intel Xeon).", "r²SCAN+rVV10 potentials and edges of a bulk crystal in our DFT code (5 atoms): 5 s on 16 vCPUs (AMD EPYC).", "HSE06 band edges of a bulk crystal in our DFT code (5 atoms): 25 s on 16 vCPUs (AMD EPYC).", "r²SCAN+rVV10 relaxation of a slab in our DFT code, 2 runs (20 to 29 atoms): 106 to 812 s each on 16 vCPUs (Intel Xeon).", "r²SCAN+rVV10 single point of a slab in our DFT code, 2 runs (20 to 29 atoms): 79 to 412 s each on 16 vCPUs (Intel Xeon).", "r²SCAN+rVV10 relaxation of a slab in our DFT code (9 atoms): 29 s on 16 vCPUs (Intel Xeon).", "r²SCAN+rVV10 single point of a slab in our DFT code (9 atoms): 22 s on 16 vCPUs (Intel Xeon)."]}